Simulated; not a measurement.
{"property": "how strain changes a point defect's energies", "host": "crystalline InGaZnO4 with Ga and Zn ordered", "formula": "InGaZnO4", "defect": "N on a site of O paired with Sn on a site of In", "symbol": "N_O–Sn_In", "method": "Plane-wave PAW DFT, in a supercell of 168 sites with one k-point away from Γ, Gaussian smearing of 0.01 eV and no symmetry, at 0 K and without vibrations, dispersion or spin–orbit coupling. Each charge starts from its own lowest site, structure and spin, which a search of many sites, rebonded shapes and random moves had found in r²SCAN and HSE06, without strain and with an older build. HSE06 relaxed the atoms to 0.005 eV/Å without strain, and to 0.01 at each strain of the series. DD-r²SCAN and r²SCAN each moved the atoms again, without strain. Each method has its own lattice and elastic constants, and its cutoff's middle is 510 eV in HSE06, 570 eV in DD-r²SCAN and 570 eV in r²SCAN. DD-r²SCAN is a dielectric-dependent global hybrid on r²SCAN, whose 24.7% of exact exchange is the inverse of r²SCAN's optical permittivity. Each relaxed cell was searched for lower electronic states, with an open shell's net spin held. A strained one starts from the unstrained structure and magnetic order, so another form may come lower under strain. Dipoles come from the stress less the perfect supercell's, averaged over the defect's own symmetry. Charged formation energies have Kumagai and Oba's correction, with r²SCAN's static permittivity and its slope in the strain. Their dipoles take the band edge's own slope, in place of the program's estimated offset.", "known_error": "Against measurements, and as a share of their mean size, HSE06 missed the volumes of 12 dopants in Si, Ge, GaAs and diamond by 20% on average, the pressure shifts of 16 levels in Si, Ge, GaAs and InP by 19%, and the traceless dipoles of 6 defects in Si and diamond by 26%, with every clear sign right. Most of those levels' shifts are largely the band's own. No other host was checked, and so no oxide or nitride.", "definitions": "Strain and stress are positive in tension. The conventional cell's a lies along x and its b in the plane of x and y, and tensors are listed as xx, yy, zz, yz, xz and xy. The elastic dipole is minus the formation energy's slope in the strain, with the atoms' chemical potentials fixed. The relaxation volume is that energy's slope in the pressure, where 1 Å³ is 6.24 meV/GPa. It's the crystal's change of volume at a fixed number of sites. An atom's listed neighbours are only its nearest, and may leave out bonds that are over about a tenth longer. A charged defect's values depend on where its electrons go, and have the Fermi level tied to the valence band's top unless they name the conduction band. Where a strain splits either edge, dipoles and slopes take its mean, while the series takes the highest valence state and the lowest conduction one. Under biaxial strain the crystal is a film on the named plane with a free face, and under uniaxial stress a bar along the named direction with free sides, both by linear elasticity. The values hold only for the printed form and its copies under the host's symmetry. Any form on an unlike site or along an unlike bond wasn't strained, though it can lie close in energy and have slopes of the other sign.", "notes": ["At the charge +1: In the search this pair lay above its separated parts at every Fermi level, so it isn't bound, and would last only while they can't move.", "By the search it can also take the charge +5, at which it wasn't strained.", "All the methods share a supercell and k-point that needn't have the host's symmetry. Where an unpaired electron has nearly equal orbitals to choose from, that can pick one or turn the dipole."], "host_crystal": {"space_group": "P2/m", "a_b_c_Å": {"HSE06": [5.751, 3.292, 8.862], "DD-r²SCAN": [5.718, 3.272, 8.774], "r²SCAN": [5.758, 3.296, 8.828]}, "β_in_HSE06_degrees": 103.1, "volume_per_atom_Å3": {"HSE06": 11.67, "DD-r²SCAN": 11.42, "r²SCAN": 11.65}, "bulk_modulus_GPa": {"HSE06": 171, "DD-r²SCAN": 189, "r²SCAN": 176}, "elastic_constants_in_HSE06_GPa": {"C11": 278, "C12": 146, "C13": 133, "C15": 8, "C22": 283, "C23": 132, "C25": -10, "C33": 206, "C35": 2, "C44": 73, "C46": -11, "C55": 71, "C66": 66}, "band_gap_eV": {"HSE06": 3.03, "DD-r²SCAN": 4.2, "r²SCAN": 1.79}, "gap_under_pressure_meV_per_GPa": {"HSE06": 23.1, "DD-r²SCAN": 23.0, "r²SCAN": 19.7}, "dipole_to_add_per_unit_charge_for_the_conduction_band_in_HSE06_eV": [6.1, 8.3, 1.0, 0.0, 0.0, 0.0]}, "states": [{"charge": 1, "net_spin_μB": 1, "structure_in_HSE06": {"point_group_within_0.04_Å": "m", "in_words": "One Sn has 5 O at 2.08 to 2.11 Å and 1 N at 2.14 Å, and lies on a site of In, which in the perfect crystal has 6 neighbours at a mean 2.19 Å. One N has 1 Ga at 1.99 Å, 1 Sn at 2.14 Å and 2 In at 2.34 to 2.36 Å, and lies 0.15 Å from a site of O, which in the perfect crystal has 4 neighbours at a mean 2.15 Å. The largest moments, in μB, are 0.70 on N.", "nearest_atoms_Å": ["Sn 0.90 0.00 -0.58", "N -0.90 0.00 0.57", "Ga -1.01 0.01 2.56", "O 1.83 -1.57 0.41", "O 1.83 1.58 0.41", "O -0.05 -1.56 -1.59", "O -0.05 1.57 -1.59", "O 2.69 0.00 -1.69", "In -2.03 -1.64 -0.66", "In -2.03 1.66 -0.67"]}, "Bader_charges_and_volumes_in_HSE06": "Sn +2.50 e and 10.3 Å³; N -1.21 e and 14.3 Å³; the perfect host's Ga +1.99 e and 8.0 Å³; the perfect host's In +1.98 e and 11.6 Å³; the perfect host's O -1.33 e and 13.1 Å³; the perfect host's Zn +1.35 e and 9.8 Å³", "elastic_dipole_eV": {"HSE06": [0.9, -2.1, 7.0, 0.0, 1.5, 0.0], "DD-r²SCAN": [1.2, -2.0, 7.4, 0.0, 1.4, 0.0], "r²SCAN": [1.1, -1.6, 6.9, 0.0, 1.1, 0.0]}, "relaxation_volume_Å3": {"HSE06": 3.1, "DD-r²SCAN": 2.9, "r²SCAN": 2.9}, "relaxation_volume_with_the_Fermi_level_at_the_conduction_band_Å3": {"HSE06": 6.8, "DD-r²SCAN": 6.6, "r²SCAN": 6.0}, "slopes_of_the_formation_energy": {"meV_per_%_of_biaxial_strain": {"(0 0 1)": {"HSE06": 101, "DD-r²SCAN": 99, "r²SCAN": 89}}, "meV_per_%_of_strain_under_uniaxial_stress": {"[1 0 0]": {"HSE06": 17, "DD-r²SCAN": 13, "r²SCAN": 13}}}}, {"charge": 0, "net_spin_μB": 0, "structure_in_HSE06": {"point_group_within_0.1_Å": "m", "in_words": "One Sn has 1 N at 2.08 Å and 5 O at 2.10 to 2.16 Å, and lies on a site of In, which in the perfect crystal has 6 neighbours at a mean 2.19 Å. One N has 1 Ga at 1.92 Å, 1 Sn at 2.08 Å and 2 In at 2.17 Å, and lies on a site of O, which in the perfect crystal has 4 neighbours at a mean 2.15 Å.", "nearest_atoms_Å": ["Sn 0.90 0.00 -0.53", "N -0.90 0.00 0.52", "Ga -0.96 0.00 2.44", "O 0.06 -1.60 -1.59", "O 1.90 -1.58 0.45", "O 0.06 1.61 -1.59", "O 1.90 1.58 0.45", "O 2.75 0.00 -1.65", "In -1.91 -1.61 -0.52", "In -1.91 1.61 -0.52"]}, "Bader_charges_and_volumes_in_HSE06": "Sn +2.47 e and 10.4 Å³; N -1.61 e and 14.1 Å³", "elastic_dipole_eV": {"HSE06": [-1.7, -1.6, 1.2, 0.0, 0.1, 0.0], "DD-r²SCAN": [-1.8, -1.7, 1.3, 0.0, 0.1, 0.0], "r²SCAN": [-1.4, -1.3, 1.2, 0.0, 0.1, 0.0]}, "relaxation_volume_Å3": {"HSE06": -0.1, "DD-r²SCAN": -0.2, "r²SCAN": -0.1}, "slopes_of_the_formation_energy": {"meV_per_%_of_biaxial_strain": {"(0 0 1)": {"HSE06": 49, "DD-r²SCAN": 50, "r²SCAN": 42}}, "meV_per_%_of_strain_under_uniaxial_stress": {"[1 0 0]": {"HSE06": 18, "DD-r²SCAN": 17, "r²SCAN": 15}}}}], "levels": [{"transition": "(+1/0)", "above_the_valence_band_eV": {"HSE06": 0.97, "DD-r²SCAN": 1.59, "r²SCAN": 0.14}, "growth_of_its_distance_from_the_valence_band_meV_per_GPa": {"HSE06": -20, "DD-r²SCAN": -19, "r²SCAN": -19}, "growth_of_its_distance_from_the_conduction_band_meV_per_GPa": {"HSE06": 43, "DD-r²SCAN": 42, "r²SCAN": 39}}], "agreement_of_the_methods": "Each of the defect's volumes and slopes has 3 methods. Of the 8 that aren't close to zero, they agree on every sign, and their range is a median 12% of the largest size. They agree on the order of the charges' volumes.", "series_in_HSE06": {"hydrostatic_pressure": {"volume_change_%": [-1.5, 0.0, 1.5], "pressure_GPa": [2.68, 0.0, -2.45], "band_gap_eV": [3.092, 3.032, 2.974], "charge_+1": {"change_in_formation_energy_meV": [51, 0, -50], "the_same_at_the_conduction_band_meV": [110, 0, -108], "mean_distance_from_Sn_to_its_5_nearest_O_Å": [2.084, 2.091, 2.098], "mean_distance_from_N_to_its_1_nearest_Ga_Å": [1.982, 1.994, 2.006]}, "charge_0": {"change_in_formation_energy_meV": [-3, 0, 1], "mean_distance_from_Sn_to_its_1_nearest_N_Å": [2.075, 2.083, 2.09], "mean_distance_from_N_to_its_1_nearest_Ga_Å": [1.914, 1.921, 1.925]}, "(+1/0)_above_the_valence_band_eV": [0.921, 0.975, 1.026]}, "biaxial_strain_on_(0 0 1)": {"strain_%": [-2.0, -1.0, 0.0, 1.0, 2.0], "stress_GPa": [-5.47, -2.64, 0.0, 2.47, 4.77], "volume_change_per_unit_strain": 0.71, "band_gap_eV": [3.303, 3.166, 3.032, 2.904, 2.783], "rise_of_the_valence_top_beyond_its_mean_slope_meV": [0, 0, 0, -1, -5], "charge_+1": {"change_in_formation_energy_meV": [-185, -98, 0, 105, 212], "the_same_at_the_conduction_band_meV": [86, 36, 0, -23, -37], "mean_distance_from_Sn_to_its_5_nearest_O_Å": [2.075, 2.083, 2.091, 2.099, 2.107], "mean_distance_from_N_to_its_1_nearest_Ga_Å": [2.011, 2.003, 1.994, 1.984, 1.973]}, "charge_0": {"change_in_formation_energy_meV": [-99, -50, 0, 49, 99], "mean_distance_from_Sn_to_its_1_nearest_N_Å": [2.066, 2.074, 2.083, 2.091, 2.099], "mean_distance_from_N_to_its_1_nearest_Ga_Å": [1.899, 1.909, 1.921, 1.926, 1.925]}, "(+1/0)_above_the_valence_band_eV": [1.06, 1.023, 0.975, 0.919, 0.862]}, "uniaxial_stress_along_[1 0 0]": {"strain_%": [-1.0, 0.0, 1.0], "stress_GPa": [-1.73, 0.0, 1.7], "volume_change_per_unit_strain": 0.24, "band_gap_eV": [3.063, 3.032, 3.002], "charge_+1": {"change_in_formation_energy_meV": [-17, 0, 19], "the_same_at_the_conduction_band_meV": [14, 0, -12], "mean_distance_from_Sn_to_its_5_nearest_O_Å": [2.09, 2.091, 2.093], "mean_distance_from_N_to_its_1_nearest_Ga_Å": [1.995, 1.994, 1.992]}, "charge_0": {"change_in_formation_energy_meV": [-17, 0, 18], "mean_distance_from_Sn_to_its_1_nearest_N_Å": [2.076, 2.083, 2.089], "mean_distance_from_N_to_its_1_nearest_Ga_Å": [1.918, 1.921, 1.923]}, "(+1/0)_above_the_valence_band_eV": [0.975, 0.975, 0.974]}}, "run_times": ["HSE06 relaxation and search for lower states of the perfect supercell, in the DFT code (168 atoms): 39 s on one H100.", "HSE06 relaxation and search for lower states, in the DFT code, 2 runs (168 atoms): 35 s each on one H200.", "HSE06 relaxations and searches for lower states under strain of the perfect supercell, in the DFT code, 3 runs (168 atoms): 62 to 110 s each on one H200.", "HSE06 relaxations and searches for lower states under strain, in the DFT code, 2 runs (168 atoms): 200 to 231 s each on one H200.", "DD-r²SCAN relaxation and search for lower states of the perfect supercell, in the DFT code (168 atoms): 48 s on one H200.", "DD-r²SCAN relaxation and search for lower states, in the DFT code, 2 runs (168 atoms): 42 to 55 s each on one H200.", "r²SCAN relaxation and search for lower states of the perfect supercell, in the DFT code (168 atoms): 88 s on 16 vCPUs (AMD EPYC).", "r²SCAN relaxation and search for lower states, in the DFT code, 2 runs (168 atoms): 124 to 206 s each on 16 vCPUs (AMD EPYC, Intel Xeon)."]}